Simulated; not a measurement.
{"subject": "Diffusion of Cu in place of Ni, with one Ni vacancy, along the Σ7 (321)[-111] symmetric tilt boundary of NiAl (CsCl type)", "series": ["Vacancies, alone or with a guest, diffusing along the Σ7 (321)[-111] symmetric tilt boundary of NiAl (CsCl type), in which the moving element changes", "Diffusion of Cu in place of Ni, with one Ni vacancy, along grain boundaries of NiAl (CsCl type), in which the boundary changes"], "method": "Plane-wave PAW r²SCAN, at a cutoff of 480 eV, with no spin–orbit coupling, zero-point energy, tunnelling or entropy. The periodic cell has 204 sites and one defect, 9.1 Å from its images. Its size is fixed, as are the atoms at its second boundary, 13.2 Å away. The perfect crystal's cell has 128 sites, and meshes that are about as dense. A learned potential proposed the defect's forms and the hops between them, some of several atoms at once, within about 4.5 Å of the boundary. An optimiser of ours then relaxed on r²SCAN's forces the forms that might be lowest, and the forms and saddles of the lowest routes, aiming at 0.03 eV/Å, on 4 k-points and with a Gaussian smearing of 0.25 eV. Those runs had no spin. It passed by those of the host's hops that the potential, corrected by the case's DFT results, put about 0.3 eV or more under their route's top. For some lesser hop it found only a path that stays under the route's top, and no saddle. Hops in which atoms pass from site to site in a ring round the cell, or that take an antisite about half its width from the rest of the defect, were left out. Each relaxed hop was traced from end to end, in steps that move no atom by more than about 1 Å, so a short one may have no points but its ends and its top. No frequencies were calculated. Each energy is a single point on 24 k-points, with a search for lower electronic states, extrapolated from a smearing of 0.15 eV. There the program solves a few k-points and interpolates to the rest, and the search's trials take a coarser mesh. The other methods are such single points on r²SCAN's deciding structures, on 24 k-points, scaled to their own volume of NiAl: PBEsol (360 eV, lengths × 0.9993) and RPBE (360 eV, lengths × 1.0186). Lengths, charges and moments are r²SCAN's. A route is a chain of hops that carries Cu on without end, at least partly along the named direction, and its migration barrier is its highest point over that defect's lowest form. A guest and its vacancy or extra atom travel together, within about half the cell's width, so routes on which they part are left out. Of the host's atoms only Ni was sent from site to site, so forms and routes with antisites weren't sought, though any that turned up count. They could raise or lower the barrier. Each migration barrier counts from the lowest state in its own cell, so where the boundary binds the mover it can have a higher one than the crystal and still carry more.", "known_errors": "In random cases without a gap, a second search, twice as hard and on another potential, changed the easiest direction's value by 0.03 eV on average (2% of the mean value), and by over 0.1 eV in 4 of 32, and the other direction's by 0.02 eV on average (1% of the mean value), and by over 0.1 eV in 3 of 32. In tests, mostly of metals' grain boundaries, a new search in a cell of about twice the area changed the easiest direction's value by 0.15 eV on average (8% of the mean value), and by over 0.1 eV in 7 of 12, and the other direction's by 0.13 eV on average (6% of the mean value), and by over 0.1 eV in 3 of 11. One ordered boundary or interface at 0 K isn't a real one, which is more disordered and has many routes. ", "lab_check": "Too few measurements could be compared to pass or fail our migration barriers in conducting compounds. The mean error of r²SCAN was 1.56 eV for 3 loosely measured activation energies of guests in films of TiN (205% of their size, with all of ours too high). Such measurements disagree widely, and a film may have open gaps between its grains.", "clean_boundary": {"method": "r²SCAN", "crystal": "CsCl type", "sigma": 7, "disorientation_deg": 38.21, "energy_J_m2": 1.101, "excess_volume_A": 0.23, "work_of_separation_J_m2": 3.0, "roomiest_hole_radius_A": 1.91, "roomiest_hole_radius_in_the_bulk_A": 1.6, "repeat_in_coincidence_cells": 1, "found_by": "A search of 787 trials on interatomic potentials, ranked by the learned PET-MAD, varied the grains' slide, the boundary's number of atoms and its repeat, at the crystal's composition. r²SCAN relaxed the lowest candidates, and this is the lowest of those that ended soundly, or the simplest that ties with it."}, "in_the_perfect_crystal": [{"defect": "Cu in place of Ni, with one Ni vacancy", "searched": {"PET-MAD": {"starts": 20, "forms": 4, "paths": 13}, "r²SCAN": {"forms": 4, "paths": 2}}, "forms": [{"form": "A", "Cu": {"neighbours_A": {"Al": [2.5, 2.5, 2.5, 2.52, 2.52, 2.52, 2.53, 2.55], "Ni": [2.85, 2.85, 2.85, 2.89, 2.89, 2.89]}, "next_atom_beyond_those_A": 4.03, "Voronoi_volume_A3": 12.2, "from_the_nearest_Ni_site_A": 0.03, "Bader_charge_e": -1.44}, "emptiest_Ni_site_before_it_was_emptied": {"neighbours_A": {"Al": [2.48, 2.48, 2.48, 2.48, 2.48, 2.48, 2.48, 2.48], "Ni": [2.86, 2.86, 2.86, 2.86, 2.86, 2.86]}, "next_atom_beyond_those_A": 4.05, "Voronoi_volume_A3": 11.7}, "nearest_atom_to_that_site_now_A": 2.38, "Cu_to_that_A": 4.93, "over_the_lowest_form_eV": {"r²SCAN": 0.0}}, {"form": "B", "Cu": {"neighbours_A": {"Al": [2.5, 2.51, 2.52, 2.52, 2.52, 2.52, 2.53, 2.53], "Ni": [2.85, 2.85, 2.86, 2.86, 2.89, 2.89]}, "next_atom_beyond_those_A": 4.02, "Voronoi_volume_A3": 12.1, "from_the_nearest_Ni_site_A": 0.03, "Bader_charge_e": -1.38}, "emptiest_Ni_site_before_it_was_emptied": {"neighbours_A": {"Al": [2.48, 2.48, 2.48, 2.48, 2.48, 2.48, 2.48, 2.48], "Ni": [2.86, 2.86, 2.86, 2.86, 2.86, 2.86]}, "next_atom_beyond_those_A": 4.05, "Voronoi_volume_A3": 11.7}, "nearest_atom_to_that_site_now_A": 2.4, "Cu_to_that_A": 4.02, "over_the_lowest_form_eV": {"r²SCAN": 0.0}}, {"form": "C", "Cu": {"neighbours_A": {"Al": [2.51, 2.51, 2.51, 2.51, 2.51, 2.51, 2.51, 2.51], "Ni": [2.83, 2.83, 2.88, 2.88, 2.88, 2.88]}, "next_atom_beyond_those_A": 4.05, "Voronoi_volume_A3": 12.1, "from_the_nearest_Ni_site_A": 0.0, "Bader_charge_e": -1.45}, "emptiest_Ni_site_before_it_was_emptied": {"neighbours_A": {"Al": [2.48, 2.48, 2.48, 2.48, 2.48, 2.48, 2.48, 2.48], "Ni": [2.86, 2.86, 2.86, 2.86, 2.86, 2.86]}, "next_atom_beyond_those_A": 4.05, "Voronoi_volume_A3": 11.7}, "nearest_atom_to_that_site_now_A": 2.42, "Cu_to_that_A": 5.73, "over_the_lowest_form_eV": {"r²SCAN": 0.05}}, {"form": "D", "Cu": {"neighbours_A": {"Al": [2.5, 2.5, 2.5, 2.5, 2.52, 2.52, 2.52, 2.52], "Ni": [2.82, 2.85, 2.85, 2.85, 2.85]}, "next_atom_beyond_those_A": 4.03, "Voronoi_volume_A3": 12.2, "from_the_nearest_Ni_site_A": 0.03, "Bader_charge_e": -1.69}, "emptiest_Ni_site_before_it_was_emptied": {"neighbours_A": {"Al": [2.48, 2.48, 2.48, 2.48, 2.48, 2.48, 2.48, 2.48], "Ni": [2.86, 2.86, 2.86, 2.86, 2.86, 2.86]}, "next_atom_beyond_those_A": 4.05, "Voronoi_volume_A3": 11.7}, "nearest_atom_to_that_site_now_A": 2.43, "Cu_to_that_A": 2.9, "over_the_lowest_form_eV": {"r²SCAN": 0.08}}], "main_hops": [{"hop": 1, "between_forms": ["D", "D"], "atoms_that_move_A": [["Cu", 2.93]], "Cu_at_the_top": {"neighbours_A": {"Al": [2.27, 2.28, 2.29, 2.3]}, "next_atom_beyond_those_A": 3.16, "Voronoi_volume_A3": 15.7}, "top_over_its_two_ends_eV": {"r²SCAN": [2.32, 2.32]}, "top_over_the_lowest_form_eV": {"r²SCAN": 2.4}}, {"hop": 2, "between_forms": ["B", "D"], "atoms_that_move_A": [["Ni", 2.95]], "Ni_at_the_top": {"neighbours_A": {"Al": [2.2, 2.23, 2.27, 2.32]}, "next_atom_beyond_those_A": 3.03, "Voronoi_volume_A3": 15.3}, "top_over_its_two_ends_eV": {"r²SCAN": [2.82, 2.74]}, "top_over_the_lowest_form_eV": {"r²SCAN": 2.82}}], "lowest_route_in_any_direction": {"hops_in_a_repeat": 5, "repeat_A": 2.86, "highest_hop": 2, "migration_barrier_eV": {"r²SCAN": 2.82, "PBEsol": 2.67, "RPBE": 2.41}}}], "at_the_boundary": [{"defect": "Cu in place of Ni, with one Ni vacancy", "searched": {"PET-MAD": {"starts": 292, "forms": 289, "paths": 991}, "r²SCAN": {"forms": 31, "paths": 15, "further_tops_looked_at": 5}}, "forms": [{"form": "A", "Cu": {"height_A": 1.16, "neighbours_A": {"Al": [2.41, 2.44, 2.48, 2.5, 2.76, 2.85, 2.98], "Ni": [2.6, 2.64, 2.66, 2.96]}, "next_atom_beyond_those_A": 3.34, "Voronoi_volume_A3": 13.8, "from_the_nearest_Ni_site_A": 0.24, "Bader_charge_e": -0.99}, "emptiest_Ni_site_before_it_was_emptied": {"height_A": 1.37, "neighbours_A": {"Al": [2.38, 2.39, 2.44, 2.59, 2.61, 2.61, 2.86], "Ni": [2.66, 2.71, 2.83]}, "next_atom_beyond_those_A": 3.1, "Voronoi_volume_A3": 13.3}, "nearest_atom_to_that_site_now_A": 2.25, "Cu_to_that_A": 5.05, "over_the_lowest_form_eV": {"r²SCAN": 0.0}}, {"form": "B", "Cu": {"height_A": 1.09, "neighbours_A": {"Al": [2.4, 2.42, 2.46, 2.48, 2.74, 2.82, 3.06], "Ni": [2.6, 2.61, 2.61, 2.91]}, "next_atom_beyond_those_A": 3.41, "Voronoi_volume_A3": 13.6, "from_the_nearest_Ni_site_A": 0.29, "Bader_charge_e": -1.07}, "emptiest_Ni_site_before_it_was_emptied": {"height_A": 1.37, "neighbours_A": {"Al": [2.38, 2.39, 2.44, 2.59, 2.61, 2.61, 2.86], "Ni": [2.66, 2.71, 2.83]}, "next_atom_beyond_those_A": 3.1, "Voronoi_volume_A3": 13.3}, "nearest_atom_to_that_site_now_A": 2.26, "Cu_to_that_A": 4.93, "over_the_lowest_form_eV": {"r²SCAN": 0.02}}, {"form": "C", "Cu": {"height_A": 1.15, "neighbours_A": {"Al": [2.42, 2.43, 2.45, 2.5, 2.7, 2.8, 3.02], "Ni": [2.6, 2.65, 2.65, 2.95]}, "next_atom_beyond_those_A": 3.36, "Voronoi_volume_A3": 13.7, "from_the_nearest_Ni_site_A": 0.23, "Bader_charge_e": -1.08}, "emptiest_Ni_site_before_it_was_emptied": {"height_A": 3.64, "neighbours_A": {"Al": [2.37, 2.41, 2.42, 2.46, 2.48, 2.54, 2.6, 2.63], "Ni": [2.65, 2.74, 2.78, 2.82, 2.99]}, "next_atom_beyond_those_A": 3.47, "Voronoi_volume_A3": 11.7}, "nearest_atom_to_that_site_now_A": 2.24, "Cu_to_that_A": 5.33, "over_the_lowest_form_eV": {"r²SCAN": 0.07}}, {"form": "D", "Cu": {"height_A": 1.15, "neighbours_A": {"Al": [2.5, 2.51, 2.51, 2.54, 2.56, 2.59, 2.61], "Ni": [2.77, 2.8, 2.9, 2.96, 2.98]}, "next_atom_beyond_those_A": 3.27, "Voronoi_volume_A3": 13.8, "from_the_nearest_Ni_site_A": 0.05, "Bader_charge_e": -1.33}, "emptiest_Ni_site_before_it_was_emptied": {"height_A": 1.37, "neighbours_A": {"Al": [2.38, 2.39, 2.44, 2.59, 2.61, 2.61, 2.86], "Ni": [2.66, 2.71, 2.83]}, "next_atom_beyond_those_A": 3.1, "Voronoi_volume_A3": 13.3}, "nearest_atom_to_that_site_now_A": 2.25, "Cu_to_that_A": 3.08, "over_the_lowest_form_eV": {"r²SCAN": 0.2}}, {"form": "E", "Cu": {"height_A": 0.41, "neighbours_A": {"Al": [2.47, 2.48, 2.48, 2.56, 2.58, 2.62, 2.65], "Ni": [2.55, 2.66, 2.82, 2.87, 2.92, 2.95]}, "next_atom_beyond_those_A": 3.58, "Voronoi_volume_A3": 12.7, "from_the_nearest_Ni_site_A": 0.12, "Bader_charge_e": -1.03}, "emptiest_Ni_site_before_it_was_emptied": {"height_A": 1.37, "neighbours_A": {"Al": [2.38, 2.39, 2.44, 2.59, 2.61, 2.61, 2.86], "Ni": [2.66, 2.71, 2.83]}, "next_atom_beyond_those_A": 3.1, "Voronoi_volume_A3": 13.3}, "nearest_atom_to_that_site_now_A": 2.21, "Cu_to_that_A": 3.99, "over_the_lowest_form_eV": {"r²SCAN": 0.21}}, {"form": "F", "Cu": {"height_A": 0.6, "neighbours_A": {"Al": [2.37, 2.44, 2.49, 2.51, 2.54, 2.54, 2.79], "Ni": [2.59, 2.69, 2.74, 2.74, 2.92, 2.97]}, "next_atom_beyond_those_A": 3.92, "Voronoi_volume_A3": 12.3, "from_the_nearest_Ni_site_A": 0.03, "Bader_charge_e": -1.3}, "emptiest_Ni_site_before_it_was_emptied": {"height_A": 1.37, "neighbours_A": {"Al": [2.38, 2.39, 2.44, 2.59, 2.61, 2.61, 2.86], "Ni": [2.66, 2.71, 2.83]}, "next_atom_beyond_those_A": 3.1, "Voronoi_volume_A3": 13.3}, "nearest_atom_to_that_site_now_A": 2.16, "Cu_to_that_A": 4.93, "over_the_lowest_form_eV": {"r²SCAN": 0.25}}, {"form": "G", "Cu": {"height_A": 1.11, "neighbours_A": {"Al": [2.43, 2.45, 2.51, 2.52, 2.71, 2.75], "Ni": [2.59, 2.62, 2.66, 2.9]}, "next_atom_beyond_those_A": 3.11, "Voronoi_volume_A3": 13.8, "from_the_nearest_Ni_site_A": 0.27, "Bader_charge_e": -0.95}, "emptiest_Ni_site_before_it_was_emptied": {"height_A": 0.45, "neighbours_A": {"Al": [2.4, 2.43, 2.45, 2.47, 2.53, 2.54, 2.56], "Ni": [2.56, 2.71, 2.82, 2.87, 2.9, 2.94]}, "next_atom_beyond_those_A": 3.53, "Voronoi_volume_A3": 12.1}, "nearest_atom_to_that_site_now_A": 2.17, "Cu_to_that_A": 3.99, "over_the_lowest_form_eV": {"r²SCAN": 0.34}}, {"form": "H", "Cu": {"height_A": 1.09, "neighbours_A": {"Al": [2.49, 2.55, 2.55, 2.55, 2.59, 2.61, 2.64, 3.1], "Ni": [2.8, 2.86, 2.87, 2.95, 3.0, 3.07]}, "next_atom_beyond_those_A": 3.64, "Voronoi_volume_A3": 13.6, "from_the_nearest_Ni_site_A": 0.11, "Bader_charge_e": -1.11}, "emptiest_Ni_site_before_it_was_emptied": {"height_A": 0.45, "neighbours_A": {"Al": [2.4, 2.43, 2.45, 2.47, 2.53, 2.54, 2.56], "Ni": [2.56, 2.71, 2.82, 2.87, 2.9, 2.94]}, "next_atom_beyond_those_A": 3.53, "Voronoi_volume_A3": 12.1}, "nearest_atom_to_that_site_now_A": 2.24, "Cu_to_that_A": 3.98, "over_the_lowest_form_eV": {"r²SCAN": 0.51}}, {"form": "I", "Cu": {"height_A": 0.43, "neighbours_A": {"Al": [2.47, 2.48, 2.49, 2.52, 2.56, 2.56, 2.65], "Ni": [2.54, 2.79, 2.84, 2.86, 2.91, 3.0]}, "next_atom_beyond_those_A": 3.53, "Voronoi_volume_A3": 12.6, "from_the_nearest_Ni_site_A": 0.07, "Bader_charge_e": -1.18}, "emptiest_Ni_site_before_it_was_emptied": {"height_A": 0.62, "neighbours_A": {"Al": [2.34, 2.4, 2.43, 2.47, 2.49, 2.49, 2.55], "Ni": [2.64, 2.73, 2.77, 2.83, 2.94, 2.94]}, "next_atom_beyond_those_A": 3.88, "Voronoi_volume_A3": 11.9}, "nearest_atom_to_that_site_now_A": 2.15, "Cu_to_that_A": 4.4, "over_the_lowest_form_eV": {"r²SCAN": 0.58}}, {"form": "J", "Cu": {"height_A": 0.59, "neighbours_A": {"Al": [2.39, 2.45, 2.5, 2.5, 2.52, 2.53, 2.66], "Ni": [2.56, 2.71, 2.73, 2.78, 2.9, 2.96]}, "next_atom_beyond_those_A": 3.9, "Voronoi_volume_A3": 12.2, "from_the_nearest_Ni_site_A": 0.04, "Bader_charge_e": -1.3}, "emptiest_Ni_site_before_it_was_emptied": {"height_A": 0.45, "neighbours_A": {"Al": [2.4, 2.43, 2.45, 2.47, 2.53, 2.54, 2.56], "Ni": [2.56, 2.71, 2.82, 2.87, 2.9, 2.94]}, "next_atom_beyond_those_A": 3.53, "Voronoi_volume_A3": 12.1}, "nearest_atom_to_that_site_now_A": 2.24, "Cu_to_that_A": 4.04, "over_the_lowest_form_eV": {"r²SCAN": 0.59}}, {"form": "K", "Cu": {"height_A": 0.59, "neighbours_A": {"Al": [2.4, 2.43, 2.5, 2.52, 2.54, 2.54, 2.66], "Ni": [2.57, 2.74, 2.74, 2.78, 2.81, 3.1]}, "next_atom_beyond_those_A": 3.9, "Voronoi_volume_A3": 12.3, "from_the_nearest_Ni_site_A": 0.13, "Bader_charge_e": -1.3}, "emptiest_Ni_site_before_it_was_emptied": {"height_A": 0.45, "neighbours_A": {"Al": [2.4, 2.43, 2.45, 2.47, 2.53, 2.54, 2.56], "Ni": [2.56, 2.71, 2.82, 2.87, 2.9, 2.94]}, "next_atom_beyond_those_A": 3.53, "Voronoi_volume_A3": 12.1}, "nearest_atom_to_that_site_now_A": 2.22, "Cu_to_that_A": 4.35, "over_the_lowest_form_eV": {"r²SCAN": 0.61}}], "main_hops": [{"hop": 1, "between_forms": ["K", "I"], "atoms_that_move_A": [["Cu", 4.28]], "Cu_at_the_top": {"height_A": 0.46, "neighbours_A": {"Al": [2.21, 2.27, 2.58, 2.67], "Ni": [2.33, 2.56, 2.57]}, "next_atom_beyond_those_A": 3.07, "Voronoi_volume_A3": 14.5}, "top_over_its_two_ends_eV": {"r²SCAN": [1.38, 1.41]}, "top_over_the_lowest_form_eV": {"r²SCAN": 1.99}}, {"hop": 2, "between_forms": ["E", "G"], "atoms_that_move_A": [["Cu", 3.9]], "Cu_at_the_top": {"height_A": 0.39, "neighbours_A": {"Ni": [2.2, 2.58], "Al": [2.2, 2.31, 2.39, 2.42, 2.64]}, "next_atom_beyond_those_A": 2.82, "Voronoi_volume_A3": 13.1}, "top_over_its_two_ends_eV": {"r²SCAN": [1.87, 1.74]}, "top_over_the_lowest_form_eV": {"r²SCAN": 2.08}}, {"hop": 3, "between_forms": ["H", "D"], "atoms_that_move_A": [["Ni", 2.79]], "Ni_at_the_top": {"height_A": 0.63, "neighbours_A": {"Al": [2.23, 2.24, 2.44, 2.61]}, "next_atom_beyond_those_A": 2.83, "Voronoi_volume_A3": 15.8}, "top_over_its_two_ends_eV": {"r²SCAN": [1.62, 1.93]}, "top_over_the_lowest_form_eV": {"r²SCAN": 2.13}}, {"hop": 4, "between_forms": ["J", "F"], "atoms_that_move_A": [["Ni", 2.97]], "Ni_at_the_top": {"height_A": 0.62, "neighbours_A": {"Al": [2.23, 2.23]}, "next_atom_beyond_those_A": 2.46, "Voronoi_volume_A3": 15.4}, "top_over_its_two_ends_eV": {"r²SCAN": [1.62, 1.96]}, "top_over_the_lowest_form_eV": {"r²SCAN": 2.21}}], "lowest_route_along_[-111]": {"hops_in_a_repeat": 11, "repeat_A": {"[-111]": 4.96, "[1-45]": 0.0}, "highest_hop": 3, "migration_barrier_eV": {"r²SCAN": 2.13, "PBEsol": 2.08, "RPBE": 1.87}}, "lowest_route_along_[1-45]": {"hops_in_a_repeat": 17, "repeat_A": {"[-111]": 3.31, "[1-45]": 6.19}, "highest_hop": 4, "migration_barrier_eV": {"r²SCAN": 2.21, "PBEsol": 2.11, "RPBE": 1.88}}}], "result": {"in the perfect crystal": {"migration_barrier_eV": {"r²SCAN": 2.82, "PBEsol": 2.67, "RPBE": 2.41}}, "along [-111]": {"migration_barrier_eV": {"r²SCAN": 2.13, "PBEsol": 2.08, "RPBE": 1.87}}, "along [1-45]": {"migration_barrier_eV": {"r²SCAN": 2.21, "PBEsol": 2.11, "RPBE": 1.88}}, "segregation_energy_eV_negative_if_bound": {"r²SCAN": -0.37, "PBEsol": -0.33, "RPBE": -0.31}, "easiest_top_over_the_lowest_state_in_the_perfect_crystal_eV": {"r²SCAN": 1.76, "PBEsol": 1.75, "RPBE": 1.56}, "easiest_direction_less_the_perfect_crystal_eV": {"r²SCAN": -0.69, "PBEsol": -0.59, "RPBE": -0.53}, "agreement": "The methods agree on the sign. In r²SCAN, PBEsol and RPBE the migration barrier is lower along the boundary. They span 0.16 eV, or 23% of the largest.", "with_the_segregation_energy_counted": {"about": "That difference plus the segregation energy is the change in the activation energy of the flux that this defect carries, while it's dilute and in equilibrium with the perfect crystal. A strongly bound one soon fills its sites, and then gains less. Another defect may carry more.", "easiest_direction_less_the_perfect_crystal_eV": {"r²SCAN": -1.06, "PBEsol": -0.92, "RPBE": -0.84}, "agreement": "The methods agree on the sign. In r²SCAN, PBEsol and RPBE that flux has a lower activation energy along the boundary. They span 0.22 eV, or 21% of the largest."}, "log10_rates": {"about": "The common logarithm of (kT/h) exp(−E/kT), per second, with that migration barrier as E. The prefactor is assumed, and entropies and correlation are left out, so it may be off by a few powers of ten. It's for a defect that is already there.", "at_100_C": {"easiest direction": {"r²SCAN": -15.9, "PBEsol": -15.2, "RPBE": -12.4, "spread": 3.5}, "perfect crystal": {"r²SCAN": -25.2, "PBEsol": -23.2, "RPBE": -19.7, "spread": 5.5}}, "at_400_C": {"easiest direction": {"r²SCAN": -2.8, "PBEsol": -2.4, "RPBE": -0.9, "spread": 1.9}, "perfect crystal": {"r²SCAN": -8.0, "PBEsol": -6.8, "RPBE": -4.9, "spread": 3.1}}}}, "structures": {"of": "Cu in place of Ni, with one Ni vacancy, at the boundary, relaxed in r²SCAN", "cell_A": [[8.267, -6.1864, 0.0], [6.6136, 6.1864, 0.0], [0.0, 0.0, 26.4882]], "boundary_at_z_A": 13.24, "symbols": "Al Al Al Al Al Al Al Al Al Al Al Al Al Al Al Ni Ni Ni Ni Ni Ni Ni Ni Ni Ni Ni Ni Ni Ni Ni Al Al Al Al Al Al Al Al Al Al Al Al Al Al Al Al Al Al Al Al Al Al Al Al Al Al Al Al Al Al Al Al Al Al Al Al Al Al Al Al Al Al Al Al Al Al Al Al Al Al Al Al Al Al Al Al Al Al Al Al Al Al Al Al Al Al Al Al Al Al Al Al Al Al Al Al Al Al Al Al Al Al Al Al Al Al Al Ni Ni Ni Ni Ni Ni Ni Ni Ni Ni Ni Ni Ni Ni Ni Ni Ni Ni Ni Ni Ni Ni Ni Ni Ni Ni Ni Ni Ni Ni Ni Ni Ni Ni Ni Ni Ni Ni Ni Ni Ni Ni Ni Ni Ni Ni Ni Ni Ni Ni Ni Ni Ni Ni Ni Ni Ni Ni Ni Ni Ni Ni Ni Ni Ni Ni Ni Ni Ni Ni Ni Ni Ni Ni Ni Ni Ni Ni Ni Ni Ni Ni Ni Ni Ni Cu", "lowest_form_A": [[4.07, 5.17, 0.62], [4.09, 1.24, 1.09], [2.44, 1.02, 24.66], [2.53, 4.99, 24.97], [0.86, 2.94, 26.01], [9.03, 5.17, 0.62], [9.05, 1.24, 1.09], [7.4, 1.02, 24.66], [7.49, 4.99, 24.97], [5.82, 2.94, 26.01], [13.99, 5.17, 0.62], [14.01, 1.24, 1.09], [12.36, 1.02, 24.66], [12.45, 4.99, 24.97], [10.78, 2.94, 26.01], [1.58, 5.12, 0.62], [1.61, 1.28, 1.19], [5.0, 4.94, 24.97], [4.84, 0.95, 25.12], [3.29, 2.98, 26.04], [6.54, 5.12, 0.62], [6.57, 1.28, 1.19], [9.96, 4.94, 24.97], [9.8, 0.95, 25.12], [8.25, 2.98, 26.04], [11.5, 5.12, 0.62], [11.53, 1.28, 1.19], [14.92, 4.94, 24.97], [14.76, 0.95, 25.12], [13.21, 2.98, 26.04], [5.65, 3.44, 2.13], [2.42, 5.68, 2.8], [2.37, 1.67, 3.55], [4.04, 3.9, 4.31], [5.71, 6.1, 5.09], [0.74, 2.12, 5.86], [2.41, 4.33, 6.63], [2.38, 0.36, 7.35], [4.05, 2.56, 8.14], [5.74, 4.78, 8.95], [0.71, 0.72, 9.64], [2.44, 3.13, 10.49], [4.23, 5.17, 11.38], [4.14, 1.12, 11.76], [5.76, 3.24, 12.78], [2.56, 1.02, 13.88], [2.53, 4.92, 14.46], [0.96, 2.75, 15.39], [4.19, 0.5, 16.07], [4.24, 4.53, 16.82], [2.57, 2.29, 17.59], [0.91, 0.09, 18.35], [5.88, 4.08, 19.12], [4.2, 1.86, 19.9], [4.24, 5.84, 20.6], [2.56, 3.63, 21.4], [0.87, 1.4, 22.22], [5.91, 5.46, 22.88], [4.17, 3.06, 23.73], [10.61, 3.44, 2.14], [7.38, 5.68, 2.8], [7.33, 1.67, 3.55], [9.0, 3.9, 4.31], [10.67, 6.1, 5.08], [5.7, 2.11, 5.85], [7.37, 4.34, 6.61], [7.34, 0.36, 7.34], [9.01, 2.55, 8.12], [10.71, 4.79, 8.94], [5.67, 0.74, 9.6], [7.38, 3.16, 10.48], [9.03, 5.17, 11.29], [9.03, 1.25, 11.73], [10.77, 3.36, 12.71], [7.49, 1.05, 13.86], [7.49, 4.95, 14.38], [5.92, 2.77, 15.41], [9.15, 0.5, 16.04], [9.2, 4.52, 16.82], [7.54, 2.3, 17.58], [5.87, 0.09, 18.34], [10.84, 4.08, 19.11], [9.16, 1.85, 19.88], [9.2, 5.84, 20.6], [7.52, 3.63, 21.4], [5.83, 1.4, 22.22], [10.87, 5.46, 22.88], [9.13, 3.06, 23.73], [15.57, 3.44, 2.14], [12.34, 5.68, 2.8], [12.29, 1.67, 3.56], [13.96, 3.9, 4.32], [15.63, 6.1, 5.09], [10.66, 2.11, 5.85], [12.34, 4.34, 6.63], [12.3, 0.35, 7.34], [13.98, 2.56, 8.14], [15.67, 4.79, 8.96], [10.63, 0.73, 9.62], [12.35, 3.11, 10.44], [13.96, 5.18, 11.44], [14.01, 1.21, 11.73], [15.67, 3.22, 12.76], [12.46, 1.01, 13.86], [12.44, 4.97, 14.34], [10.88, 2.76, 15.36], [14.11, 0.51, 16.05], [14.16, 4.52, 16.79], [12.5, 2.3, 17.57], [10.83, 0.09, 18.35], [15.79, 4.08, 19.12], [14.12, 1.86, 19.89], [14.16, 5.84, 20.6], [12.48, 3.63, 21.4], [10.79, 1.4, 22.22], [15.83, 5.46, 22.88], [14.09, 3.06, 23.73], [3.12, 3.4, 2.06], [4.92, 5.72, 2.77], [4.84, 1.67, 3.52], [1.57, 3.89, 4.36], [3.23, 6.1, 5.07], [3.22, 2.12, 5.85], [4.89, 4.31, 6.6], [4.85, 0.35, 7.38], [1.58, 2.59, 8.21], [3.31, 4.75, 8.9], [3.16, 0.77, 9.63], [4.91, 3.0, 10.42], [1.64, 1.25, 11.73], [3.32, 3.23, 12.8], [5.03, 1.12, 13.91], [5.01, 4.9, 14.44], [3.48, 2.78, 15.36], [1.7, 0.48, 16.04], [1.77, 4.51, 16.82], [5.04, 2.3, 17.63], [3.38, 0.09, 18.34], [3.39, 4.07, 19.12], [1.71, 1.87, 19.87], [1.78, 5.85, 20.65], [5.04, 3.59, 21.44], [3.31, 1.43, 22.17], [3.49, 5.41, 22.85], [1.69, 3.16, 23.66], [8.09, 3.4, 2.07], [9.88, 5.72, 2.77], [9.8, 1.67, 3.52], [6.53, 3.89, 4.35], [8.19, 6.11, 5.07], [8.18, 2.12, 5.84], [9.86, 4.32, 6.6], [9.8, 0.34, 7.39], [6.54, 2.6, 8.18], [8.27, 4.75, 8.86], [8.1, 0.8, 9.61], [9.87, 3.03, 10.39], [6.57, 1.28, 11.71], [6.72, 5.26, 12.01], [8.34, 3.28, 12.8], [9.98, 1.08, 13.87], [9.98, 4.91, 14.48], [8.44, 2.78, 15.34], [6.66, 0.49, 16.03], [6.74, 4.53, 16.8], [10.01, 2.3, 17.6], [8.35, 0.08, 18.32], [8.35, 4.07, 19.11], [6.67, 1.87, 19.86], [6.74, 5.85, 20.66], [10.0, 3.59, 21.44], [8.27, 1.43, 22.16], [8.45, 5.41, 22.85], [6.65, 3.16, 23.66], [13.05, 3.4, 2.07], [14.84, 5.71, 2.78], [14.76, 1.67, 3.53], [11.49, 3.89, 4.36], [13.15, 6.11, 5.07], [13.14, 2.12, 5.86], [14.81, 4.32, 6.62], [14.77, 0.34, 7.4], [11.49, 2.58, 8.16], [13.23, 4.76, 8.92], [13.06, 0.79, 9.59], [14.82, 3.04, 10.42], [11.52, 1.28, 11.73], [13.24, 3.22, 12.8], [14.96, 1.06, 13.88], [14.92, 4.91, 14.38], [13.41, 2.78, 15.31], [11.62, 0.5, 16.03], [11.7, 4.51, 16.79], [14.96, 2.31, 17.62], [13.31, 0.1, 18.33], [13.31, 4.07, 19.1], [11.63, 1.87, 19.86], [11.7, 5.85, 20.65], [14.96, 3.59, 21.44], [13.23, 1.43, 22.16], [13.41, 5.41, 22.84], [11.61, 3.16, 23.66], [1.86, 5.31, 12.08]], "top_of_the_easiest_route_A": [[4.07, 5.17, 0.62], [4.09, 1.24, 1.09], [2.44, 1.02, 24.66], [2.53, 4.99, 24.97], [0.86, 2.94, 26.01], [9.03, 5.17, 0.62], [9.05, 1.24, 1.09], [7.4, 1.02, 24.66], [7.49, 4.99, 24.97], [5.82, 2.94, 26.01], [13.99, 5.17, 0.62], [14.01, 1.24, 1.09], [12.36, 1.02, 24.66], [12.45, 4.99, 24.97], [10.78, 2.94, 26.01], [1.58, 5.12, 0.62], [1.61, 1.28, 1.19], [5.0, 4.94, 24.97], [4.84, 0.95, 25.12], [3.29, 2.98, 26.04], [6.54, 5.12, 0.62], [6.57, 1.28, 1.19], [9.96, 4.94, 24.97], [9.8, 0.95, 25.12], [8.25, 2.98, 26.04], [11.5, 5.12, 0.62], [11.53, 1.28, 1.19], [14.92, 4.94, 24.97], [14.76, 0.95, 25.12], [13.21, 2.98, 26.04], [5.65, 3.44, 2.13], [2.42, 5.68, 2.79], [2.37, 1.67, 3.54], [4.04, 3.9, 4.3], [5.71, 6.11, 5.07], [0.74, 2.11, 5.84], [2.42, 4.34, 6.61], [2.38, 0.36, 7.3], [4.07, 2.58, 8.09], [5.74, 4.79, 8.92], [0.72, 0.75, 9.57], [2.41, 3.1, 10.48], [4.04, 5.16, 11.29], [4.1, 1.2, 11.72], [5.86, 3.26, 12.69], [2.54, 0.98, 13.87], [2.48, 4.92, 14.35], [0.96, 2.75, 15.41], [4.21, 0.53, 16.06], [4.23, 4.52, 16.85], [2.59, 2.33, 17.61], [0.91, 0.1, 18.39], [5.86, 4.08, 19.18], [4.2, 1.86, 19.9], [4.24, 5.84, 20.62], [2.56, 3.64, 21.42], [0.86, 1.4, 22.24], [5.91, 5.47, 22.89], [4.17, 3.06, 23.74], [10.61, 3.44, 2.13], [7.38, 5.68, 2.78], [7.33, 1.67, 3.55], [9.0, 3.89, 4.3], [10.68, 6.1, 5.06], [5.71, 2.12, 5.83], [7.37, 4.33, 6.58], [7.34, 0.35, 7.34], [9.02, 2.55, 8.12], [10.73, 4.77, 8.84], [5.66, 0.72, 9.59], [7.42, 3.17, 10.5], [9.31, 5.26, 11.02], [9.0, 1.23, 11.74], [10.36, 3.31, 12.79], [7.5, 0.98, 13.84], [7.47, 5.0, 14.77], [5.93, 2.74, 15.4], [9.15, 0.52, 16.04], [9.2, 4.51, 16.86], [7.55, 2.28, 17.57], [5.87, 0.09, 18.34], [10.84, 4.08, 19.12], [9.16, 1.85, 19.9], [9.2, 5.84, 20.61], [7.52, 3.63, 21.41], [5.83, 1.39, 22.23], [10.87, 5.46, 22.88], [9.13, 3.06, 23.73], [15.57, 3.44, 2.13], [12.35, 5.68, 2.8], [12.3, 1.67, 3.55], [13.96, 3.89, 4.32], [15.64, 6.1, 5.09], [10.67, 2.1, 5.86], [12.35, 4.32, 6.62], [12.31, 0.34, 7.35], [13.98, 2.55, 8.15], [15.66, 4.78, 8.99], [10.62, 0.72, 9.65], [12.34, 3.14, 10.51], [14.08, 5.14, 11.43], [14.05, 1.06, 11.77], [15.68, 3.18, 12.77], [12.45, 1.07, 13.89], [12.42, 4.93, 14.35], [10.87, 2.75, 15.38], [14.11, 0.53, 16.12], [14.16, 4.53, 16.81], [12.49, 2.3, 17.58], [10.82, 0.09, 18.36], [15.79, 4.09, 19.13], [14.12, 1.86, 19.9], [14.16, 5.84, 20.6], [12.48, 3.63, 21.4], [10.78, 1.4, 22.22], [15.83, 5.47, 22.89], [14.09, 3.06, 23.74], [3.12, 3.41, 2.06], [4.92, 5.72, 2.76], [4.84, 1.67, 3.51], [1.58, 3.89, 4.35], [3.24, 6.1, 5.06], [3.23, 2.13, 5.81], [4.91, 4.33, 6.58], [4.86, 0.36, 7.34], [1.58, 2.61, 8.16], [3.3, 4.75, 8.88], [3.16, 0.88, 9.52], [4.91, 3.01, 10.37], [1.61, 1.18, 11.72], [1.71, 5.22, 11.93], [3.41, 3.25, 12.78], [5.04, 1.1, 13.86], [3.49, 2.79, 15.34], [1.74, 0.56, 16.13], [1.77, 4.53, 16.79], [5.05, 2.32, 17.63], [3.39, 0.11, 18.34], [3.38, 4.08, 19.16], [1.71, 1.89, 19.89], [1.78, 5.85, 20.66], [5.04, 3.59, 21.47], [3.31, 1.43, 22.18], [3.49, 5.41, 22.86], [1.69, 3.16, 23.67], [8.08, 3.4, 2.06], [9.88, 5.72, 2.77], [9.8, 1.67, 3.52], [6.53, 3.89, 4.34], [8.2, 6.1, 5.04], [8.19, 2.11, 5.84], [9.86, 4.31, 6.56], [9.81, 0.33, 7.41], [6.55, 2.6, 8.18], [8.27, 4.76, 8.81], [8.09, 0.8, 9.6], [9.9, 3.0, 10.35], [6.54, 1.2, 11.68], [7.88, 4.64, 12.61], [9.98, 1.02, 13.86], [9.95, 4.95, 14.54], [8.45, 2.79, 15.23], [6.67, 0.47, 16.02], [6.69, 4.49, 16.95], [10.01, 2.3, 17.63], [8.35, 0.1, 18.31], [8.35, 4.06, 19.13], [6.67, 1.86, 19.87], [6.74, 5.86, 20.68], [10.0, 3.59, 21.44], [8.27, 1.43, 22.17], [8.45, 5.41, 22.85], [6.65, 3.16, 23.67], [13.05, 3.4, 2.07], [14.84, 5.71, 2.78], [14.76, 1.67, 3.52], [11.49, 3.88, 4.35], [13.16, 6.1, 5.07], [13.15, 2.12, 5.86], [14.83, 4.31, 6.62], [14.78, 0.33, 7.36], [11.53, 2.56, 8.19], [13.24, 4.75, 8.91], [13.06, 0.76, 9.64], [14.82, 2.98, 10.44], [11.5, 1.29, 11.77], [11.68, 5.18, 11.96], [13.23, 3.18, 12.81], [14.96, 1.02, 13.92], [14.9, 4.86, 14.44], [13.39, 2.78, 15.35], [11.6, 0.47, 16.04], [11.68, 4.51, 16.78], [14.96, 2.32, 17.64], [13.29, 0.09, 18.36], [13.31, 4.07, 19.11], [11.64, 1.87, 19.87], [11.7, 5.85, 20.65], [14.96, 3.6, 21.46], [13.22, 1.44, 22.17], [13.41, 5.41, 22.85], [11.61, 3.16, 23.66], [4.99, 4.91, 14.35]]}, "run_times": ["search for forms and paths on the learned potential PET-MAD (203 atoms): 8,337 s on 16 vCPUs (AMD EPYC).", "r²SCAN relaxations of forms, paths and saddles in the DFT code, 14 runs (203 atoms): 13 to 118 s each on one H100.", "force constants on the learned potential PET-MAD, from which DFT's optimiser starts, 13 runs (203 atoms): 50 to 347 s each on 8 vCPUs (AMD EPYC, Intel Xeon).", "search for forms and paths on the learned potential PET-MAD, 7 runs (127 to 203 atoms): 3 to 247 s each on 8 vCPUs (AMD EPYC, Intel Xeon).", "r²SCAN single point, with a search for lower electronic states, in the DFT code, 15 runs (203 atoms): 50 to 69 s each on one H100.", "PBEsol stresses of the perfect crystal, for its lattice, in the DFT code (2 atoms): 5 s on 16 vCPUs (AMD EPYC).", "PBEsol single point, with a search for lower electronic states, in the DFT code, 8 runs (127 to 203 atoms): 18 to 35 s each on one H100.", "RPBE stresses of the perfect crystal, for its lattice, in the DFT code (2 atoms): 7 s on 16 vCPUs (AMD EPYC).", "RPBE single point, with a search for lower electronic states, in the DFT code, 9 runs (127 to 203 atoms): 18 to 32 s each on one H100.", "r²SCAN single point, with a search for lower electronic states, in the DFT code, 2 runs (128 to 204 atoms): 32 to 51 s each on one H200.", "PBEsol single point, with a search for lower electronic states, in the DFT code, 2 runs (128 to 204 atoms): 22 to 24 s each on one H200.", "RPBE single point, with a search for lower electronic states, in the DFT code (204 atoms): 22 s on one H200.", "r²SCAN relaxations of forms, paths and saddles in the DFT code, 5 runs (127 atoms): 175 to 662 s each on 8 vCPUs (AMD EPYC, Intel Xeon).", "r²SCAN single point, with a search for lower electronic states, in the DFT code, 6 runs (127 atoms): 196 to 388 s each on 16 vCPUs (AMD EPYC, AMD EPYC 9755, Intel Xeon 6975P-C)."]}